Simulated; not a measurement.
{"formula": "Y3S4", "space_group": "C2/m", "property": "orbital make-up of the electronic states", "method": {"name": "r²SCAN, with Löwdin's projections of the states", "program": "our DFT code", "known_error": "In our tests on 61 crystals, our DFT code and VASP agreed within 0.05 eV on a centre and 1 point on a share nine times in ten, but another choice of orbitals often changes a share by 10 to 60% of itself, and typically moves a centre by 0.1 eV, or by 0.3 for an early metal's d and 0.7 for a metal's p."}, "notes": ["Our DFT code projects the states on free atoms' orbitals, made orthogonal by Löwdin's method, and our own script averages over energy, so counts and shares are approximate.", "A shell's centre is the mean energy of the middle 80% of its filled states, over all its element's atoms, and its marks are the means around their 10% and 90% points. Its count includes its share of the bonds, so a formally empty shell has one too.", "Energies are from the Fermi level, and states are counted down to −17 eV. A shell may have gaps between its marks, so its centre is a mean and needn't be a level. Weight in a distant band can pull a mark far out, and the centre too.", "Densities of states are of both spins, and are converged to about 5%, except beside narrow peaks and in dips. Those at the Fermi level are averaged over about 0.1 eV, so beside a steep edge they take in its tail.", "The rest of the states lies in shells that aren't named, such as most elements' outer s, or in no orbital, as between the atoms. Most metals' empty p shells aren't projected on, so their neighbours' counts and shares take in part of that weight.", "The d shell of Y is wide enough to take in part of the neighbours' states, so its weight in the filled states and at the Fermi level can be too high."], "structure": {"cell": {"a": 12.972, "b": 3.924, "c": 6.88, "beta": 101.96}, "sites": [["Y", "2a", 0, 0, 0], ["Y", "4i", 0.2399, 0, 0.7405], ["S", "4i", 0.1338, 0, 0.3599], ["S", "4i", 0.3751, 0, 0.1167]], "relaxed_in": "r²SCAN", "starting_structure": "a guess, made by putting other elements into another crystal's structure, and relaxing or resizing it with learned potentials"}, "values": {"filled_shells": {"Y 4d": {"electrons_per_atom": 1.9, "centre_eV": null, "lower_mark_eV": null, "upper_mark_eV": -0.9}, "S 3p": {"electrons_per_atom": 4.7, "centre_eV": -4.51, "lower_mark_eV": -5.8, "upper_mark_eV": -3.4}}, "states_at_the_fermi_level_per_eV_per_atom": 0.26, "mean_states_per_eV_per_atom_in_ranges_from_the_fermi_level": {"−1.5 to 0 eV": 0.095, "−0.3 to 0 eV": 0.24, "0 to 0.3 eV": 0.27, "0 to 1.5 eV": 0.46}, "shares_at_the_fermi_level_percent": {"Y 4d": 84, "S 3p": 10, "the rest": 6}, "states_at_the_fermi_level_per_eV_per_atom_of_its_element": {"Y 4d": 0.51, "S 3p": 0.044}}, "ground_state": {"method": "r²SCAN", "program": "our DFT code", "energy_above_hull_meV_per_atom": 0, "magnetic_order": "none"}, "notes_on_the_results": {"notes": ["Part of Y 4d lies far down, among the s bands, which pull its lower mark down to −12.8 eV, and can pull its centre too, which comes out at −5.06 eV, so neither is given as a value.", "Within 1.5 eV of the Fermi level the density of states, per eV and atom and averaged over about 0.1 eV, is highest (0.68) at the upper end of that range. Unaveraged, it is under 0.002, as in a gap or a very light band, from about −2.83 to −0.98 eV."]}, "run_times": {"this_property": ["Our DFT code, r²SCAN single point with density of states (7 atoms, 600 k-points, 3,240-point k-mesh for the density of states): 36 s on 16 vCPUs (AMD EPYC)."]}}